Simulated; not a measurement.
{"material": "Cm ScAl₃N₄(010) [wurtzite (11-20)] on R-3m Ba₃V₂O₈(0001)", "family": "junctions of semiconductors and insulators", "design": {"substrate": "Ba3V2O8", "film": "ScAl3N4", "fit": 1}, "method": "One abrupt interface between two stoichiometric slabs in vacuum, at 0 K, with the film strained to the substrate. Indices are on the axes of each space group's standard setting. Each crystal was relaxed beforehand in r²SCAN+rVV10 in VASP. The learned potential PET-MAD ranked its faces and endings, and with D3 chose the arrangement, and but for magnetic metals and some other magnets set the film's thinning and inner displacements and each slab's far face, which DFT holds as they are. r²SCAN+rVV10 in our DFT code (PAW, 480 eV, dipole correction) relaxed up to 6 Å on each side of the interface, and the same atoms of each slab alone, for up to three pairs of endings. The values are those of the pair with the highest work of separation less the cost of its two cuts, which is the potential's less what the bare slabs gain in DFT. Band edges are those of the unstrained bulk crystals in HSE06, plus any spin–orbit shift from r²SCAN in VASP, lined up by the atoms' potentials in each slab's middle, and followed to the interface along any field there.", "check_against_measurements": {"summary": "The valence offsets were compared with published measurements on 103 pairs, whatever face was measured, and the conduction offsets on 40, many of them derived from measured gaps. They were 0.91 and 0.93 eV off (root mean square). Half of the valence offsets were within 0.38 eV, but 19 missed by over 1 eV, and the worst by 3.9 eV. Sorted afterwards, those with a face that is said to be made neutral by a partly filled plane, or with a warning of a field, did no better than predicting no change, and those with a gap of over 6 eV were about 1.2 eV off. The work and the dipole are unchecked. About a fifth of the library was added after this comparison: most of its magnets, ordered alloys and semimetals, every crystal of over 24 atoms, and those with Pr, Nd or a noble gas.", "properties": {"valence offset": {"bar": "missed, with a mean error in a change of 0.92 eV, against a bar of 0.35 and 1.76 for predicting no change", "least_change_taken_as_resolved": "0.95 eV"}, "conduction offset": {"bar": "missed, with a mean error in a change of 0.70 eV, against a bar of 0.35 and 1.42 for predicting no change", "least_change_taken_as_resolved": "0.95 eV"}}}, "known_limit": "Our DFT code often warns that a k-mesh, which is shifted off Γ, lacks the crystal's symmetry. For 107 bulk crystals with that warning, the HSE06 gaps were within 0.1 eV of VASP's. Its effect on the slabs is untested.", "warnings": ["ScAl₃N₄ is a small ordered cell, which stands for a crystal whose mixed atoms are usually disordered. Its gap and band edges may differ from a random one's by a few tenths of an eV.", "Nothing tests how far the two crystals would react in time, or whether this interface could be grown. Other faces, endings or oxygen contents can give very different values."], "substrate": {"formula": "Ba3V2O8", "space_group": "R-3m", "lattice_lengths_A": [5.751, 5.751, 21.286], "face": "(0001)", "cells_in_the_ending": 1, "outer_planes_before_relaxing": "Ba, O₃ at 0.6 Å, V at 1.2 Å, BaO₂ at 2.7 Å", "on_the_relaxed_bare_face": "each element's outermost atom lies at a depth of 0.0 Å for Ba, 0.4 Å for O and 1.0 Å for V", "hse06_gap_eV": 5.34, "r2scan_rvv10_gap_without_spin_orbit_coupling_eV": 4.16, "spin_orbit_coupling_included": true, "bare_ionisation_energy_eV": 5.45, "bare_electron_affinity_eV": 0.11}, "film": {"formula": "ScAl3N4", "space_group": "Cm", "lattice_lengths_A": [11.554, 3.202, 5.592], "face": "(010)", "cells_in_the_ending": 1, "outer_planes_before_relaxing": "ScAl₃N₄, ScAl₃N₄ at 1.6 Å", "on_the_relaxed_bare_face": "each element's outermost atom lies at a depth of 0.0 Å for Sc, 0.1 Å for N and 0.5 Å for Al", "note": "The lattice lengths are the unstrained crystal's, and the bare levels the strained film's.", "hse06_gap_eV": 5.04, "r2scan_rvv10_gap_without_spin_orbit_coupling_eV": 4.23, "spin_orbit_coupling_included": false, "bare_ionisation_energy_eV": 6.07, "bare_electron_affinity_eV": 1.03}, "fit": "1 cell of ScAl₃N₄(010) on 2 of Ba₃V₂O₈(0001), with [001] along [1-210], in 57.3 Å² and 174 atoms; the film is strained by +2.8% and −1.5% in the plane and −0.3% along its normal", "values": {"valence_offset_eV": 1.63, "conduction_offset_eV": 1.33, "work_of_separation_J_per_m2": 0.9, "shortest_distance_across_A": 1.88, "interface_dipole_eV": 2.25, "alignment": "staggered (type II), with the lower conduction edge in Ba₃V₂O₈ and the higher valence edge in ScAl₃N₄"}, "standard_errors": {}, "definitions": {"valence_offset_eV": "The film's valence edge less the substrate's.", "conduction_offset_eV": "The film's conduction edge less the substrate's.", "work_of_separation_J_per_m2": "The energy to part the interface into two relaxed slabs, with the film still strained.", "shortest_distance_across_A": "The shortest distance between an atom of the substrate and one of the film.", "interface_dipole_eV": "How far joining raises the film's levels against the substrate's, from where a common vacuum level puts them."}, "search": ["the learned potential PET-MAD, with D3's dispersion, relaxed 32 placings, and has a work of separation of 1.01 J/m² for this one", "Ba₃V₂O₈ ends, before relaxing and in one cell of its face, in Ba, O₃ at 0.6 Å, V at 1.2 Å, BaO₂ at 2.7 Å", "ScAl₃N₄ ends, before relaxing and in one cell of its face, in ScAl₃N₄, ScAl₃N₄ at 1.6 Å", "ScAl₃N₄'s indices are on its ordered cell's axes, and its (010) is the (11-20) face of its parent wurtzite"], "other_endings": [], "bonding": "shortest distance across 1.88 Å (Al–O, the film's atom first); contacts within 1.17 times their covalent radii and 0.7 Å of both atoms' shortest: Al–O 1.7 per nm² at 1.88 Å, Sc–O 1.7 per nm² at 2.20 Å, N–Ba 5.2 per nm² at 2.78–3.19 Å, Al–Ba 1.7 per nm² at 3.06 Å", "structure": {"cell_A": [[5.751, 0.0, 0.0], [0.0, 9.961, 0.0], [0.0, 0.0, 53.76]], "symbols": "Ba O O O V O Ba O V O O O Ba Ba O O O V O Ba O V O O O Ba Ba O O O V O Ba O V O O O Ba Ba O O O V O Ba O V O O O Ba Ba O O O V O Ba O V O O O Ba Ba O O O V O Ba O V O O O Ba Sc Al Al Al N N N N Sc Al Al Al N N N N Sc Al Al Al N N N N Sc Al Al Al N N N N Sc Al Al Al N N N N Sc Al Al Al N N N N Sc Al Al Al N N N N Sc Al Al Al N N N N Sc Al Al Al N N N N Sc Al Al Al N N N N Sc Al Al Al N N N N Sc Al Al Al N N N N", "substrate_atoms": 78, "positions_from_the_learned_potential_A": [[2.88, 4.98, 7.2], [4.27, 2.44, 7.65], [1.5, 2.48, 7.66], [2.85, 0.06, 7.64], [2.88, 1.66, 8.25], [5.75, 9.95, 9.66], [0.0, 3.33, 9.74], [2.88, 1.64, 9.96], [5.75, 0.0, 11.37], [1.48, 4.17, 11.94], [4.27, 4.17, 11.94], [5.75, 1.62, 11.94], [2.88, 1.66, 12.51], [5.75, 3.32, 14.15], [1.4, 0.81, 14.72], [4.35, 0.81, 14.72], [2.88, 3.36, 14.72], [5.75, 0.0, 15.3], [0.0, 3.32, 16.75], [2.88, 1.66, 16.88], [2.88, 4.98, 17.01], [5.75, 3.32, 18.45], [4.35, 2.51, 19.03], [1.4, 2.51, 19.03], [5.75, 4.94, 19.03], [0.0, 0.0, 19.61], [2.88, 1.66, 21.24], [1.4, 4.13, 21.81], [4.35, 4.13, 21.81], [5.75, 1.7, 21.81], [0.0, 3.33, 22.37], [3.52, 1.42, 24.13], [5.68, 9.8, 23.94], [0.01, 3.47, 24.06], [2.92, 1.65, 25.71], [1.35, 1.05, 25.78], [3.83, 0.84, 27.02], [2.84, 3.29, 26.04], [0.15, 3.34, 26.5], [0.01, 9.96, 7.2], [1.39, 7.42, 7.65], [4.38, 7.46, 7.66], [5.73, 5.04, 7.64], [0.0, 6.64, 8.25], [2.87, 4.97, 9.66], [2.88, 8.31, 9.74], [0.0, 6.62, 9.96], [2.88, 4.98, 11.37], [4.35, 9.15, 11.94], [1.4, 9.15, 11.94], [2.88, 6.6, 11.94], [0.0, 6.64, 12.51], [2.88, 8.3, 14.15], [4.27, 5.79, 14.72], [1.48, 5.79, 14.72], [5.75, 8.35, 14.72], [2.88, 4.98, 15.3], [2.88, 8.3, 16.75], [5.75, 6.64, 16.88], [5.75, 9.96, 17.01], [2.88, 8.3, 18.45], [1.48, 7.49, 19.03], [4.27, 7.49, 19.03], [2.88, 9.92, 19.03], [2.88, 4.98, 19.61], [5.75, 6.64, 21.24], [4.27, 9.11, 21.81], [1.48, 9.11, 21.81], [2.88, 6.68, 21.81], [2.87, 8.3, 22.39], [5.41, 6.7, 23.88], [2.98, 5.06, 23.99], [2.82, 8.28, 24.09], [5.66, 6.66, 25.57], [4.36, 5.8, 26.39], [1.37, 5.92, 25.93], [5.74, 8.24, 26.16], [2.65, 8.4, 26.72], [1.38, 0.79, 46.56], [3.18, 8.53, 45.98], [1.67, 6.01, 46.11], [3.07, 3.44, 46.09], [3.32, 0.34, 46.26], [1.52, 7.81, 46.21], [3.22, 5.19, 46.49], [1.43, 2.73, 46.21], [4.35, 5.77, 44.91], [0.49, 3.38, 44.77], [4.31, 0.93, 44.8], [0.44, 8.37, 44.77], [0.62, 5.3, 44.77], [4.33, 2.9, 44.76], [0.32, 0.28, 44.88], [4.34, 7.86, 44.72], [1.44, 0.83, 43.24], [3.4, 8.43, 43.13], [1.49, 5.91, 43.16], [3.32, 3.39, 43.14], [3.48, 0.38, 43.16], [1.48, 7.88, 43.17], [3.25, 5.27, 43.23], [1.44, 2.91, 43.15], [4.34, 5.83, 41.59], [0.53, 3.46, 41.59], [4.37, 0.93, 41.59], [0.48, 8.37, 41.59], [0.62, 5.37, 41.59], [4.37, 2.9, 41.59], [0.36, 0.28, 41.59], [4.34, 7.91, 41.59], [1.46, 0.85, 39.99], [3.41, 8.44, 39.99], [1.49, 5.91, 39.99], [3.35, 3.39, 39.99], [3.5, 0.39, 39.99], [1.5, 7.88, 39.99], [3.23, 5.26, 39.99], [1.46, 2.93, 39.99], [4.34, 5.83, 38.4], [0.53, 3.46, 38.4], [4.37, 0.93, 38.4], [0.48, 8.37, 38.4], [0.62, 5.37, 38.4], [4.37, 2.9, 38.4], [0.36, 0.28, 38.4], [4.34, 7.91, 38.4], [1.46, 0.85, 36.8], [3.41, 8.44, 36.8], [1.49, 5.91, 36.8], [3.35, 3.39, 36.8], [3.5, 0.39, 36.8], [1.5, 7.88, 36.8], [3.23, 5.26, 36.8], [1.46, 2.93, 36.8], [4.34, 5.83, 35.21], [0.53, 3.46, 35.2], [4.37, 0.93, 35.21], [0.48, 8.37, 35.2], [0.62, 5.37, 35.21], [4.37, 2.9, 35.2], [0.36, 0.28, 35.21], [4.34, 7.91, 35.21], [1.46, 0.81, 33.58], [3.4, 8.43, 33.62], [1.5, 5.93, 33.62], [3.35, 3.39, 33.63], [3.49, 0.38, 33.6], [1.48, 7.89, 33.61], [3.25, 5.27, 33.58], [1.49, 2.89, 33.69], [4.31, 5.79, 31.91], [0.54, 3.44, 32.19], [4.35, 0.92, 31.97], [0.41, 8.36, 32.05], [0.6, 5.35, 32.07], [4.37, 2.9, 32.05], [0.35, 0.26, 31.96], [4.29, 7.88, 32.03], [1.44, 0.77, 30.28], [3.31, 8.39, 30.44], [1.43, 5.92, 30.43], [3.29, 3.37, 30.45], [3.48, 0.33, 30.34], [1.39, 7.87, 30.43], [3.16, 5.23, 30.3], [1.47, 2.84, 30.62], [4.23, 5.72, 28.56], [0.22, 3.58, 29.56], [4.44, 1.0, 28.77], [0.08, 8.42, 29.13], [0.39, 5.28, 29.04], [4.42, 2.84, 29.03], [0.35, 0.18, 28.71], [4.18, 7.72, 28.95]], "relaxed_positions_A": [[2.88, 4.98, 7.2], [4.27, 2.44, 7.65], [1.5, 2.48, 7.66], [2.85, 0.06, 7.64], [2.88, 1.66, 8.25], [5.75, 9.95, 9.66], [0.0, 3.33, 9.74], [2.88, 1.64, 9.96], [5.75, 0.0, 11.37], [1.48, 4.17, 11.94], [4.27, 4.17, 11.94], [5.75, 1.62, 11.94], [2.88, 1.66, 12.51], [5.75, 3.32, 14.15], [1.4, 0.81, 14.72], [4.35, 0.81, 14.72], [2.88, 3.36, 14.72], [5.75, 0.0, 15.3], [0.0, 3.32, 16.75], [2.88, 1.66, 16.88], [2.88, 4.98, 17.01], [5.75, 3.32, 18.45], [4.35, 2.51, 19.03], [1.4, 2.51, 19.03], [5.75, 4.94, 19.03], [0.0, 0.0, 19.61], [2.88, 1.66, 21.24], [1.4, 4.13, 21.81], [4.35, 4.13, 21.81], [5.75, 1.7, 21.81], [-0.0, 3.33, 22.38], [3.49, 1.42, 24.09], [5.68, 9.82, 23.96], [0.01, 3.45, 24.06], [2.92, 1.65, 25.69], [1.35, 1.05, 25.79], [3.85, 0.85, 26.98], [2.84, 3.29, 26.02], [0.15, 3.35, 26.52], [0.01, 9.96, 7.2], [1.39, 7.42, 7.65], [4.38, 7.46, 7.66], [5.73, 5.04, 7.64], [0.0, 6.64, 8.25], [2.87, 4.97, 9.66], [2.88, 8.31, 9.74], [0.0, 6.62, 9.96], [2.88, 4.98, 11.37], [4.35, 9.15, 11.94], [1.4, 9.15, 11.94], [2.88, 6.6, 11.94], [0.0, 6.64, 12.51], [2.88, 8.3, 14.15], [4.27, 5.79, 14.72], [1.48, 5.79, 14.72], [5.75, 8.35, 14.72], [2.88, 4.98, 15.3], [2.88, 8.3, 16.75], [5.75, 6.64, 16.88], [5.75, 9.96, 17.01], [2.88, 8.3, 18.45], [1.48, 7.49, 19.03], [4.27, 7.49, 19.03], [2.88, 9.92, 19.03], [2.88, 4.98, 19.61], [5.75, 6.64, 21.24], [4.27, 9.11, 21.81], [1.48, 9.11, 21.81], [2.88, 6.68, 21.81], [2.87, 8.3, 22.4], [5.41, 6.68, 23.86], [2.97, 5.05, 24.0], [2.83, 8.28, 24.09], [5.65, 6.66, 25.55], [4.36, 5.8, 26.37], [1.38, 5.93, 25.93], [5.72, 8.24, 26.13], [2.64, 8.4, 26.74], [1.39, 0.8, 46.58], [3.19, 8.54, 46.0], [1.68, 6.01, 46.12], [3.08, 3.45, 46.1], [3.33, 0.34, 46.27], [1.53, 7.82, 46.22], [3.23, 5.19, 46.5], [1.44, 2.74, 46.23], [4.36, 5.78, 44.92], [0.5, 3.39, 44.78], [4.32, 0.94, 44.81], [0.44, 8.38, 44.78], [0.63, 5.31, 44.78], [4.34, 2.91, 44.77], [0.33, 0.29, 44.9], [4.34, 7.87, 44.73], [1.45, 0.84, 43.25], [3.41, 8.44, 43.14], [1.5, 5.92, 43.18], [3.33, 3.4, 43.15], [3.49, 0.39, 43.18], [1.49, 7.89, 43.18], [3.26, 5.28, 43.25], [1.45, 2.92, 43.16], [4.35, 5.84, 41.6], [0.54, 3.47, 41.6], [4.38, 0.94, 41.6], [0.49, 8.38, 41.6], [0.63, 5.38, 41.6], [4.38, 2.91, 41.6], [0.37, 0.29, 41.6], [4.35, 7.92, 41.6], [1.47, 0.86, 40.0], [3.42, 8.45, 40.0], [1.5, 5.92, 40.0], [3.36, 3.4, 40.0], [3.5, 0.4, 40.0], [1.5, 7.89, 40.0], [3.24, 5.27, 40.01], [1.47, 2.94, 40.0], [4.35, 5.84, 38.41], [0.54, 3.47, 38.41], [4.38, 0.94, 38.41], [0.49, 8.38, 38.41], [0.63, 5.38, 38.41], [4.38, 2.91, 38.41], [0.37, 0.29, 38.41], [4.35, 7.92, 38.41], [1.47, 0.86, 36.81], [3.42, 8.45, 36.81], [1.5, 5.92, 36.81], [3.36, 3.4, 36.81], [3.5, 0.4, 36.81], [1.5, 7.89, 36.81], [3.24, 5.27, 36.81], [1.47, 2.94, 36.81], [4.35, 5.84, 35.22], [0.54, 3.47, 35.22], [4.38, 0.94, 35.22], [0.49, 8.38, 35.22], [0.63, 5.38, 35.22], [4.38, 2.91, 35.22], [0.37, 0.29, 35.22], [4.35, 7.92, 35.22], [1.46, 0.81, 33.58], [3.42, 8.44, 33.63], [1.51, 5.94, 33.63], [3.36, 3.4, 33.64], [3.5, 0.39, 33.6], [1.49, 7.91, 33.62], [3.26, 5.28, 33.59], [1.5, 2.89, 33.7], [4.32, 5.79, 31.91], [0.55, 3.45, 32.2], [4.36, 0.93, 31.97], [0.42, 8.37, 32.07], [0.62, 5.35, 32.08], [4.38, 2.92, 32.05], [0.35, 0.27, 31.97], [4.29, 7.88, 32.04], [1.44, 0.78, 30.28], [3.32, 8.39, 30.45], [1.44, 5.93, 30.44], [3.29, 3.38, 30.45], [3.49, 0.34, 30.34], [1.4, 7.88, 30.44], [3.16, 5.24, 30.3], [1.47, 2.85, 30.62], [4.23, 5.73, 28.57], [0.2, 3.59, 29.58], [4.44, 1.0, 28.76], [0.08, 8.44, 29.15], [0.39, 5.29, 29.04], [4.42, 2.85, 29.02], [0.35, 0.19, 28.7], [4.19, 7.73, 28.95]], "largest_force_eV_per_A": 0.01}, "run_times": ["structure search with the learned potential PET-MAD and D3 (174 atoms): 503 s on 16 vCPUs (AMD EPYC).", "r²SCAN+rVV10 potentials and edges of a bulk crystal in our DFT code, 2 runs (8 to 13 atoms): 4 to 6 s each on 16 vCPUs (AMD EPYC).", "HSE06 band edges of a bulk crystal in our DFT code, 2 runs (8 to 13 atoms): 8 to 21 s each on 16 vCPUs (AMD EPYC).", "r²SCAN+rVV10 relaxation of a slab in our DFT code, 3 runs (78 to 174 atoms): 47 to 570 s each on 16 vCPUs (AMD EPYC).", "r²SCAN+rVV10 single point of a slab in our DFT code, 3 runs (78 to 174 atoms): 27 to 145 s each on 16 vCPUs (AMD EPYC)."]}